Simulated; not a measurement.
{"material": "P4/nmm SrHCl(001) on P-43m Cu₃VSe₄(100)", "family": "junctions of semiconductors and insulators", "design": {"substrate": "Cu3VSe4", "film": "SrHCl", "fit": 1}, "method": "One abrupt interface between two stoichiometric slabs in vacuum, at 0 K, with the film strained to the substrate. Indices are on the axes of each space group's standard setting. Each crystal was relaxed beforehand in r²SCAN+rVV10 in VASP. The learned potential PET-MAD ranked its faces and endings, and with D3 chose the arrangement, and but for magnetic metals and some other magnets set the film's thinning and inner displacements and each slab's far face, which DFT holds as they are. r²SCAN+rVV10 in our DFT code (PAW, 480 eV, dipole correction) relaxed up to 6 Å on each side of the interface, and the same atoms of each slab alone, for up to three pairs of endings. The values are those of the pair with the highest work of separation less the cost of its two cuts, which is the potential's less what the bare slabs gain in DFT. That pair's bare substrate is then looked up in a table, made once beforehand, of the slabs that this library's calculations relaxed for the same cut of that face. The lowest in the same cell and on the same k-mesh is taken, unless one on another mesh, or in a smaller cell that tiles this one, is clearly lower. Any with more paired anions is passed over. The table's slab is run as it stands, in this cell and on this k-mesh, and here it's 0.22 J/m² lower than the search's own. So the work of separation, the substrate's bare levels and the dipole are that slab's. The bare film is the search's own, and may not be its lowest. The film is then joined to that slab again, as it is wherever under 0.5 J/m² of work is left. On that build the new cell ends within 0.05 J/m² of the first, so the first is reported, with none of its values from that build. The field that carries the joined cell's band edges to the interface is still fitted with the search's own slab. Band edges are those of the unstrained bulk crystals in HSE06, plus any spin–orbit shift, lined up by the atoms' potentials in each slab's middle, and followed to the interface along any field there. The spin–orbit shifts of Cu₃VSe₄ and SrHCl are from r²SCAN in VASP.", "check_against_measurements": {"summary": "The valence offsets were compared with published measurements on 103 pairs, whatever face was measured, and the conduction offsets on 40, many of them derived from measured gaps. They were 0.91 and 0.93 eV off (root mean square). Half of the valence offsets were within 0.38 eV, but 19 missed by over 1 eV, and the worst by 3.9 eV. Sorted afterwards, those with a face that is said to be made neutral by a partly filled plane, or with a warning of a field, did no better than predicting no change, and those with a gap of over 6 eV were about 1.2 eV off. The work and the dipole are unchecked. About a fifth of the library was added after this comparison: most of its magnets, ordered alloys and semimetals, every crystal of over 24 atoms, and those with Pr, Nd or a noble gas.", "properties": {"valence offset": {"bar": "missed, with a mean error in a change of 0.92 eV, against a bar of 0.35 and 1.76 for predicting no change", "least_change_taken_as_resolved": "0.95 eV"}, "conduction offset": {"bar": "missed, with a mean error in a change of 0.70 eV, against a bar of 0.35 and 1.42 for predicting no change", "least_change_taken_as_resolved": "0.95 eV"}}}, "warnings": ["Nothing tests how far the two crystals would react in time, or whether this interface could be grown. Other faces, endings or oxygen contents can give very different values."], "caution": "Some of these results are doubtful; see the notes after them.", "substrate": {"formula": "Cu3VSe4", "space_group": "P-43m", "lattice_lengths_A": [5.546, 5.546, 5.546], "face": "(100)", "cells_in_the_ending": 2, "outer_planes_before_relaxing": "Cu, Se₄ at 1.4 Å, Cu₄V₂ at 2.8 Å", "on_the_relaxed_bare_face": "each element's outermost atom lies at a depth of 0.0 Å for Se, 1.3 Å for Cu and 1.4 Å for V", "hse06_gap_eV": 1.7, "r2scan_rvv10_gap_without_spin_orbit_coupling_eV": 0.99, "spin_orbit_coupling_included": true, "bare_ionisation_energy_eV": 5.93, "bare_electron_affinity_eV": 4.24}, "film": {"formula": "SrHCl", "space_group": "P4/nmm", "lattice_lengths_A": [4.085, 4.085, 6.942], "face": "(001)", "cells_in_the_ending": 1, "outer_planes_before_relaxing": "Cl, Sr at 1.0 Å, H₂ at 2.4 Å", "on_the_relaxed_bare_face": "each element's outermost atom lies at a depth of 0.0 Å for Cl, 1.2 Å for Sr and 2.7 Å for H", "note": "The lattice lengths are the unstrained crystal's, and the bare levels the strained film's.", "hse06_gap_eV": 5.04, "r2scan_rvv10_gap_without_spin_orbit_coupling_eV": 4.34, "spin_orbit_coupling_included": true, "bare_ionisation_energy_eV": 7.05, "bare_electron_affinity_eV": 2.01}, "fit": "4 cells of SrHCl(001) on 2 of Cu₃VSe₄(100), with [010] along [011], in 61.5 Å² and 136 atoms; the film is strained by −4.0% and −4.0% in the plane and +4.7% along its normal", "values": {"valence_offset_eV": -1.83, "conduction_offset_eV": 1.52, "work_of_separation_J_per_m2": 0.32, "shortest_distance_across_A": 2.38, "interface_dipole_eV": -0.71, "alignment": "straddling (type I), with the lower conduction edge in Cu₃VSe₄ and the higher valence edge in Cu₃VSe₄"}, "standard_errors": {"valence_offset_eV": 0.57, "conduction_offset_eV": 0.57, "work_of_separation_J_per_m2": 0.01, "shortest_distance_across_A": 0.63, "interface_dipole_eV": 0.57}, "definitions": {"valence_offset_eV": "The film's valence edge less the substrate's.", "conduction_offset_eV": "The film's conduction edge less the substrate's.", "work_of_separation_J_per_m2": "The energy to part the interface into two relaxed slabs, with the film still strained.", "shortest_distance_across_A": "The shortest distance between an atom of the substrate and one of the film.", "interface_dipole_eV": "How far joining raises the film's levels against the substrate's, from where a common vacuum level puts them.", "standard_errors": "Rough allowances for tied endings or joined cells, a field in a slab, charge in r²SCAN's bands or a semimetal's gap on the k-mesh. They aren't statistical, and leave out the method's own error."}, "search": ["the learned potential PET-MAD, with D3's dispersion, relaxed 32 placings, and has a work of separation of 0.62 J/m² for this one, against its own bare slabs", "Cu₃VSe₄(100) is made neutral by a partly filled outer plane, and ends, before relaxing and in 2 cells of its face, in Cu, Se₄ at 1.4 Å, Cu₄V₂ at 2.8 Å", "SrHCl ends, before relaxing and in one cell of its face, in Cl, Sr at 1.0 Å, H₂ at 2.4 Å"], "other_endings": [], "bonding": "shortest distance across 2.38 Å (Cl–Cu, the film's atom first); contacts within 1.17 times their covalent radii and 0.7 Å of both atoms' shortest: Cl–Cu 3.3 per nm² at 2.38 Å, Sr–Se 3.3 per nm² at 3.60 Å", "structure": {"cell_A": [[5.546, 5.546, 0.0], [-5.546, 5.546, 0.0], [0.0, 0.0, 56.0]], "symbols": "Cu Se Se Se Se Cu Cu V Cu Cu V Se Se Se Se Cu Cu Se Se Se Se Cu Cu V Cu Cu V Se Se Se Se Cu Cu Se Se Se Se Cu Cu V Cu Cu V Se Se Se Se Cu Cu Se Se Se Se Cu Cu V Cu Cu V Se Se Se Se Cu Cl Sr H H Sr Cl Cl Sr H H Sr Cl Cl Sr H H Sr Cl Cl Sr H H Sr Cl Cl Sr H H Sr Cl Cl Sr H H Sr Cl Cl Sr H H Sr Cl Cl Sr H H Sr Cl Cl Sr H H Sr Cl Cl Sr H H Sr Cl Cl Sr H H Sr Cl Cl Sr H H Sr Cl", "substrate_atoms": 64, "positions_from_the_learned_potential_A": [[2.76, 2.77, 6.58], [-1.39, 9.7, 7.73], [1.38, 1.38, 7.73], [-1.47, 4.08, 7.68], [1.46, 7.0, 7.67], [0.02, 8.27, 9.07], [2.73, 5.56, 9.07], [-2.78, 8.31, 9.13], [-0.02, 2.81, 9.07], [-2.74, 5.52, 9.06], [2.77, 8.31, 9.04], [1.41, 4.13, 10.44], [-1.42, 6.96, 10.44], [1.41, 9.67, 10.42], [4.13, 6.96, 10.42], [2.77, 2.77, 11.85], [-2.77, 2.77, 11.85], [4.13, 4.13, 13.26], [-4.13, 6.96, 13.26], [-1.42, 4.13, 13.26], [1.42, 6.96, 13.26], [-0.0, 8.32, 14.62], [2.77, 5.55, 14.62], [2.77, 2.77, 14.62], [-0.0, 2.77, 14.62], [-2.77, 5.55, 14.62], [-2.77, 2.77, 14.62], [1.42, 4.13, 15.98], [-1.42, 6.96, 15.98], [1.42, 9.68, 15.98], [-1.42, 1.42, 15.98], [2.77, 2.77, 17.4], [-2.77, 2.77, 17.4], [4.13, 4.13, 18.81], [-4.13, 6.96, 18.81], [-1.42, 4.13, 18.81], [1.42, 6.96, 18.81], [-0.0, 8.32, 20.17], [2.77, 5.55, 20.17], [2.77, 2.77, 20.17], [-0.0, 2.77, 20.17], [-2.77, 5.55, 20.17], [-2.77, 2.77, 20.17], [1.42, 4.13, 21.53], [-1.42, 6.96, 21.53], [1.42, 9.68, 21.53], [-1.42, 1.42, 21.53], [2.78, 2.78, 22.96], [-2.77, 2.78, 22.92], [4.13, 4.13, 24.39], [-4.11, 6.98, 24.39], [-1.4, 4.14, 24.32], [1.42, 6.96, 24.32], [-0.01, 8.26, 25.72], [2.72, 5.54, 25.72], [2.78, 2.78, 25.76], [0.03, 2.84, 25.73], [-2.7, 5.57, 25.72], [-2.77, 2.78, 25.63], [1.46, 4.1, 27.14], [-1.44, 7.0, 27.14], [-4.15, 4.17, 27.01], [-1.39, 1.4, 27.01], [-2.76, 2.79, 28.24], [-1.38, 1.4, 49.42], [-1.38, 4.17, 48.21], [-2.77, 2.78, 46.75], [0.0, 2.78, 46.75], [-1.38, 1.39, 45.3], [-1.38, 4.17, 44.17], [-1.38, 1.39, 42.05], [-1.38, 4.17, 40.94], [-2.77, 2.78, 39.48], [0.01, 2.78, 39.48], [-1.38, 1.39, 38.01], [-1.38, 4.17, 36.9], [-1.38, 1.39, 34.78], [-1.37, 4.18, 33.63], [-2.77, 2.78, 32.23], [0.03, 2.79, 32.21], [-1.35, 1.37, 30.8], [-1.42, 4.13, 29.69], [1.4, 4.17, 49.42], [1.4, 6.94, 48.21], [0.01, 5.55, 46.75], [2.78, 5.55, 46.75], [1.39, 4.17, 45.3], [1.4, 6.94, 44.17], [1.4, 4.17, 42.05], [1.39, 6.94, 40.94], [0.01, 5.55, 39.48], [2.78, 5.55, 39.48], [1.4, 4.17, 38.01], [1.4, 6.94, 36.9], [1.4, 4.17, 34.78], [1.39, 6.93, 33.63], [0.01, 5.55, 32.14], [2.77, 5.53, 32.21], [1.42, 4.14, 30.66], [1.43, 6.98, 29.68], [-4.15, 4.17, 49.42], [-4.15, 6.94, 48.21], [-5.54, 5.55, 46.75], [-2.77, 5.55, 46.75], [-4.15, 4.17, 45.3], [-4.15, 6.94, 44.17], [-4.15, 4.17, 42.05], [-4.15, 6.94, 40.94], [-5.54, 5.55, 39.48], [-2.76, 5.55, 39.48], [-4.15, 4.17, 38.01], [-4.15, 6.94, 36.9], [-4.15, 4.17, 34.78], [1.4, 1.4, 33.65], [0.01, 0.01, 32.28], [-2.75, 5.58, 32.21], [-4.18, 4.2, 30.81], [1.36, 1.36, 29.68], [-1.38, 6.94, 49.42], [-1.38, 9.71, 48.21], [-2.77, 8.33, 46.75], [0.0, 8.33, 46.75], [-1.38, 6.94, 45.3], [-1.38, 9.71, 44.17], [-1.38, 6.94, 42.05], [-1.38, 9.71, 40.94], [-2.77, 8.33, 39.48], [0.01, 8.32, 39.48], [-1.38, 6.94, 38.01], [-1.38, 9.71, 36.9], [-1.38, 6.94, 34.78], [4.16, 4.16, 33.65], [2.78, 2.78, 32.18], [-0.01, 8.31, 32.21], [-1.4, 6.97, 30.66], [4.2, 4.21, 29.67]], "relaxed_positions_A": [[2.76, 2.77, 6.58], [-1.39, 9.7, 7.73], [1.38, 1.38, 7.73], [-1.47, 4.08, 7.68], [1.46, 7.0, 7.67], [0.02, 8.27, 9.07], [2.73, 5.56, 9.07], [-2.78, 8.31, 9.13], [-0.02, 2.81, 9.07], [-2.74, 5.52, 9.06], [2.77, 8.31, 9.04], [1.41, 4.13, 10.44], [-1.42, 6.96, 10.44], [1.41, 9.67, 10.42], [4.13, 6.96, 10.42], [2.77, 2.77, 11.85], [-2.77, 2.77, 11.85], [4.13, 4.13, 13.26], [-4.13, 6.96, 13.26], [-1.42, 4.13, 13.26], [1.42, 6.96, 13.26], [0.0, 8.32, 14.62], [2.77, 5.55, 14.62], [2.77, 2.77, 14.62], [0.0, 2.77, 14.62], [-2.77, 5.55, 14.62], [-2.77, 2.77, 14.62], [1.42, 4.13, 15.98], [-1.42, 6.96, 15.98], [1.42, 9.68, 15.98], [-1.42, 1.42, 15.98], [2.77, 2.77, 17.4], [-2.77, 2.77, 17.4], [4.13, 4.13, 18.81], [-4.13, 6.96, 18.81], [-1.42, 4.13, 18.81], [1.42, 6.96, 18.81], [0.0, 8.32, 20.17], [2.77, 5.55, 20.17], [2.77, 2.77, 20.17], [0.0, 2.77, 20.17], [-2.77, 5.55, 20.17], [-2.77, 2.77, 20.17], [1.42, 4.13, 21.53], [-1.42, 6.96, 21.53], [1.42, 9.68, 21.53], [-1.42, 1.42, 21.53], [2.77, 2.77, 22.94], [-2.77, 2.77, 22.92], [4.13, 4.13, 24.36], [-4.12, 6.97, 24.36], [-1.4, 4.14, 24.31], [1.41, 6.95, 24.31], [-0.02, 8.27, 25.7], [2.72, 5.53, 25.7], [2.78, 2.77, 25.74], [0.02, 2.83, 25.7], [-2.71, 5.57, 25.7], [-2.77, 2.77, 25.63], [1.45, 4.1, 27.11], [-1.45, 7.0, 27.11], [-4.15, 4.15, 26.98], [-1.39, 1.4, 26.98], [-2.77, 2.78, 28.24], [-1.38, 1.39, 49.44], [-1.38, 4.17, 48.23], [-2.77, 2.78, 46.78], [0.0, 2.78, 46.78], [-1.38, 1.39, 45.32], [-1.38, 4.16, 44.19], [-1.38, 1.39, 42.08], [-1.38, 4.16, 40.97], [-2.77, 2.78, 39.5], [0.01, 2.78, 39.5], [-1.38, 1.39, 38.03], [-1.38, 4.16, 36.92], [-1.38, 1.39, 34.81], [-1.37, 4.17, 33.69], [-2.77, 2.78, 32.27], [0.03, 2.8, 32.25], [-1.35, 1.36, 30.87], [-1.43, 4.11, 29.69], [1.39, 4.17, 49.44], [1.39, 6.94, 48.23], [0.0, 5.55, 46.78], [2.77, 5.55, 46.78], [1.39, 4.16, 45.32], [1.39, 6.94, 44.19], [1.39, 4.16, 42.08], [1.39, 6.94, 40.97], [0.0, 5.55, 39.5], [2.78, 5.55, 39.5], [1.39, 4.16, 38.03], [1.39, 6.94, 36.92], [1.39, 4.16, 34.81], [1.38, 6.93, 33.69], [0.01, 5.55, 32.17], [2.76, 5.53, 32.25], [1.42, 4.14, 30.71], [1.44, 6.99, 29.69], [-4.15, 4.17, 49.44], [-4.15, 6.94, 48.23], [-5.54, 5.55, 46.78], [-2.77, 5.55, 46.78], [-4.16, 4.16, 45.32], [-4.15, 6.94, 44.19], [-4.15, 4.16, 42.08], [-4.15, 6.94, 40.97], [-5.54, 5.55, 39.5], [-2.77, 5.55, 39.5], [-4.15, 4.16, 38.03], [-4.15, 6.94, 36.92], [-4.15, 4.16, 34.81], [1.4, 1.4, 33.71], [0.01, 0.0, 32.32], [-2.75, 5.57, 32.25], [-4.19, 4.2, 30.87], [1.35, 1.35, 29.69], [-1.38, 6.94, 49.44], [-1.38, 9.71, 48.23], [-2.77, 8.32, 46.78], [0.0, 8.32, 46.78], [-1.38, 6.94, 45.32], [-1.38, 9.71, 44.19], [-1.38, 6.94, 42.08], [-1.38, 9.71, 40.97], [-2.77, 8.32, 39.5], [0.01, 8.32, 39.5], [-1.38, 6.94, 38.03], [-1.38, 9.71, 36.92], [-1.38, 6.94, 34.81], [4.15, 4.15, 33.71], [2.78, 2.78, 32.23], [-0.02, 8.31, 32.25], [-1.41, 6.97, 30.71], [4.2, 4.2, 29.69]], "largest_force_eV_per_A": 0.076}, "notes_on_the_results": {"warnings": ["Cu₃VSe₄'s bare levels, and so the dipole, are those of its partly filled plane, and may be far from a real surface's. So may the line-up, where the crystals hardly bond.", "Alone, the slab of Cu₃VSe₄ has rearranged, moving an atom of Cu by 3.9 Å. Its bare levels are that slab's, and the work is measured against it.", "The two joined cells are within 0.1 J/m² of each other, so either may form. The standard errors allow half of the differences between their values.", "The comparison with measurements had each search's own bare slabs and joined cell, so it doesn't test a work that is found this way."]}, "run_times": ["structure search with the learned potential PET-MAD and D3 (136 atoms): 203 s on 16 vCPUs (AMD EPYC).", "r²SCAN+rVV10 potentials and edges of a bulk crystal in our DFT code, 2 runs (6 to 8 atoms): 6 s each on 16 vCPUs (AMD EPYC, Intel Xeon).", "HSE06 band edges of a bulk crystal in our DFT code, 2 runs (6 to 8 atoms): 11 to 14 s each on 16 vCPUs (Intel Xeon).", "r²SCAN+rVV10 relaxation of a slab in our DFT code, 3 runs (64 to 136 atoms): 45 to 380 s each on 16 vCPUs (Intel Xeon).", "r²SCAN+rVV10 single point of a slab in our DFT code, 3 runs (64 to 136 atoms): 60 to 634 s each on 16 vCPUs (Intel Xeon).", "r²SCAN+rVV10 single point of the table's slab in our DFT code (64 atoms): 89 s on 16 vCPUs (AMD EPYC).", "r²SCAN+rVV10 single point of a slab in our DFT code, 2 runs (136 atoms): 300 to 373 s each on 16 vCPUs (Intel Xeon).", "r²SCAN+rVV10 single point of a slab in our DFT code, 2 runs (64 to 72 atoms): 79 to 217 s each on 8 vCPUs (Intel Xeon).", "potentials and band edges of a bulk crystal in our DFT code, in r²SCAN+rVV10, 2 runs (6 to 8 atoms): 4 to 9 s each on 16 vCPUs (AMD EPYC, Intel Xeon).", "search of a film's placings with the learned potential PET-MAD and D3 (136 atoms): 94 s on 16 vCPUs (AMD EPYC).", "r²SCAN+rVV10 relaxation of a slab in our DFT code (136 atoms): 100 s on 16 vCPUs (AMD EPYC).", "HSE06 band edges of Cu₃VSe₄, at listed points and over the zone, in our DFT code (8 atoms): 19 s on 16 vCPUs (AMD EPYC).", "HSE06 band edges of SrHCl, at listed points and over the zone, in our DFT code (6 atoms): 8 s on 16 vCPUs (AMD EPYC)."]}